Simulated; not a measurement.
{"formula": "CaScNi2Ge2", "space_group": "P-3m1", "property": "plasma frequency and Fermi velocity", "method": {"name": "r²SCAN", "program": "The DFT code and BoltzTraP2 26.3.1", "known_error": "In our tests on 28 metals, its plasma frequencies missed the measured ones by 13% in the median and were mostly too high, most of all in the magnets Fe and FeSn, at 1.7 and 2.6 times the measured."}, "notes": ["BoltzTraP2 interpolated the bands from 231 irreducible k-points. The sums over the Fermi surface are at 300 K, without spin–orbit coupling. The plasma frequency is Drude's, unscreened. All electrons are taken to have one mean free path λ, which isn't calculated. Correlations that make electrons heavier are left out."], "structure": {"cell": {"a": 4.175, "c": 6.93}, "sites": [["Ca", "1a", 0, 0, 0], ["Sc", "1b", 0, 0, 0.5], ["Ni", "2d", "1/3", "2/3", 0.3209], ["Ge", "2d", "1/3", "2/3", 0.7065]], "relaxed_in": "r²SCAN", "starting_structure": "a guess, made by putting other elements into another crystal's structure, and relaxing or resizing it with learned potentials"}, "values": {"plasma_frequency_eV": 3.92, "rms_fermi_velocity_1e5_m_per_s": 4.4, "resistivity_times_mean_free_path_1e-16_ohm_m2": 15.8, "lowest_plasma_frequency_eV": 2.42, "highest_plasma_frequency_eV": 4.48, "resistivity_times_mean_free_path_along_best_axis_1e-16_ohm_m2": 13.1, "resistivity_times_mean_free_path_along_worst_axis_1e-16_ohm_m2": 27.1}, "ground_state": {"method": "r²SCAN", "program": "dft", "energy_above_hull_meV_per_atom": 0, "magnetic_order": "none"}, "notes_on_the_results": {"notes": ["The plasma frequency is 4.48 eV in the ab plane and 2.42 along c, with a root mean square of 3.92. On their own k-mesh, these sums have 0.53 states per eV and atom at the Fermi level.", "The resistivity times λ is 13.1 × 10⁻¹⁶ Ω m² in the ab plane and 27.1 along c, with a harmonic mean of 15.8."]}, "run_times": {"this_property": ["r²SCAN single point with band energies, 3 runs (6 atoms, 450 k-points): from 15 s (bands at 94 k-points) to 28 s (bands at 320 k-points) on 4 vCPUs (AMD EPYC), summing to 62 s.", "BoltzTraP2, band interpolation and Boltzmann transport, 2 runs (6 atoms, 5 bands): 4 s (231 irreducible k-points) and 5 s (94 irreducible k-points) on 4 vCPUs (AMD EPYC).", "Together these used 4.7 vCPU-minutes."]}}